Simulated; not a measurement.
{"title": "Diffusion of F through OsAl, as an interstitial", "series": ["F in intermetallic compounds, between the sites", "Light impurities in OsAl, between the sites"], "method": "Plane-wave PAW DFT in VASP 6.6.1, in a neutral periodic cell of the ideal crystal, of fixed size, with no spin–orbit coupling. The supercells have no spin, though PBEsol tested the guest's main structures for a moment. The learned potentials PET-MAD-S 1.6 and PET-OMat-S 1.0 proposed structures and shaped the optimiser's steps, and give none of the values. r²SCAN relaxed them with quicker settings: a coarse 2×2×2 k-mesh, a smearing of 0.2 eV, a cutoff of 400 eV, and softer PAW datasets, some with fewer semicore shells. Those also gave the guest's force constants, by central differences with the host held still. Its final energies are single points at 500 eV, with the recommended or harder datasets, on a 5×5×5 mesh in the coarse mesh's density (Harris's energy), extrapolated from a smearing of 0.1 eV to none. For those each structure was given any symmetry that it had within 0.1 Å, and stretched to those datasets' lattice, which was relaxed at 800 eV. r²SCAN+rVV10, PBEsol and RPBE gave single points at those structures on the coarse mesh, stretched to each one's own lattice (for r²SCAN+rVV10 only to first order, by the pressure), and take r²SCAN's correction for the mesh and its force constants. Each relaxed its own gases and elements.", "search": "Between them the potentials found 10 forms and tried 69 paths. r²SCAN's runs on those that could matter numbered 6 for single points, 2 for relaxations and 1 for searches for saddles. Each new saddle that converged was followed down to its ends. Twenty random cases were searched again, harder and from another seed but with the same potentials. They gave no path that was over 0.02 eV (1%) lower. The guest may push out a host atom that stays near, but the crystal has no other defect. In a real film, grain boundaries are often much faster than the lattice.", "definitions": "A migration barrier is the highest saddle of the lowest path found on which the guest can travel without end in those directions, over its lowest form. Directions are on the conventional cell's three axes. The diffusivity is a lone interstitial's, from harmonic transition-state theory for each hop found, summed over the crystal's network of them. It counts only the guest's own vibrations, and leaves out the host's, tunnelling, recrossing, expansion, melting and changes of phase. The theory fails where a barrier is under a few kT, and an error of 0.1 eV is 0.75 decades at 400 °C. The activation energy and D₀ are those of the tangent to ln D against 1/kT. The permeability is the interstitials' steady flux times a film's thickness, with 1 bar of each named gas on one side and no guest on the other. It assumes a dilute solution, surfaces in equilibrium with the gases, and that no compound of the guest forms, so under a reactive gas it's only a coefficient, to be scaled down to the guest's real activity. A relaxation volume is the defect's swelling of the crystal at a fixed shape: the rise in the cell's pressure times its volume, over the bulk modulus for an even scaling of the perfect crystal. A free crystal's can differ much where the crystal is anisotropic or its atoms shift under pressure, and a small one even in sign. The strain energy is roughly what the even swelling would release, and hasn't been taken off.", "known_errors": "We found no sound measurement for this sort of guest and host, so these values are unchecked. In tests, a still finer mesh moved barriers by up to 0.04 eV (3%) in eight cases, harder datasets at 600 eV by up to 0.01 eV (1%) in six, and a self-consistent density by as much in five. The fine mesh's own correction can be 0.2 eV (about 10%), so the path that the coarse one chose may not be quite the lowest. The cell's size wasn't tested. Relaxation volumes come from the coarse mesh, and were up to 12% off for five interstitials, and probably about 20% for copper's vacancy, though one doubtful test gave 50%. A hop that seemed to lie well under the highest had only one single point, which can miss its top.", "host": {"name": "OsAl", "structure": "CsCl type", "space_group": "Pm-3m (221)", "r²SCAN lattice constants, Å": [2.998, 2.998, 2.998], "r²SCAN bulk modulus, under a uniform stretch with no relaxation, GPa": 260, "supercell": "108 sites, about 13 Å or more from their images", "formation energy, eV per atom": {"r²SCAN": -0.48, "r²SCAN+rVV10": -0.46, "PBEsol": -0.37, "RPBE": -0.39}, "r²SCAN mean Bader charges, e": {"Os": -2.2, "Al": 2.2}}, "traps": "In r²SCAN, the Al vacancy binds this guest by 3.29 eV. That vacancy isn't a plain one: when alone a host atom takes another element's site, and with the guest a host atom takes another element's site. In r²SCAN, the Os vacancy binds this guest by 3.21 eV. With vacancies in equilibrium, r²SCAN has at most about 10^-13 of the guests as interstitials at 400 °C. So a measured diffusivity would be that much lower, unless the guest moves faster with vacancies, which wasn't calculated. Such traps lower the effective diffusivity, but not the steady permeation by interstitials.", "values": {"migration barrier in all three dimensions, eV": {"static": {"r²SCAN": 0.44, "r²SCAN+rVV10": 0.43, "PBEsol": 0.37, "RPBE": 0.41}, "with zero-point energies": {"r²SCAN": 0.43, "r²SCAN+rVV10": 0.42, "PBEsol": 0.36, "RPBE": 0.4}}, "agreement": "r²SCAN, r²SCAN+rVV10, PBEsol and RPBE put the lowest static barrier from 0.37 to 0.44 eV, a spread of 16% of r²SCAN's value.", "diffusivity": {"log₁₀ D, with D in m²/s": {"100 °C": {"r²SCAN": -13.1, "r²SCAN+rVV10": -12.9, "PBEsol": -12.1, "RPBE": -12.6}, "400 °C": {"r²SCAN": -10.4, "r²SCAN+rVV10": -10.3, "PBEsol": -9.9, "RPBE": -10.2}, "800 °C": {"r²SCAN": -9.2, "r²SCAN+rVV10": -9.1, "PBEsol": -8.8, "RPBE": -9.0}}, "activation energy at 400 °C, eV": {"r²SCAN": 0.44, "r²SCAN+rVV10": 0.43, "PBEsol": 0.37, "RPBE": 0.41}, "log₁₀ D₀ at 400 °C, with D₀ in m²/s": {"r²SCAN": -7.1, "r²SCAN+rVV10": -7.1, "PBEsol": -7.1, "RPBE": -7.1}}, "log₁₀ of the permeability, in atoms m⁻¹ s⁻¹": {"under F₂": {"100 °C": {"r²SCAN": -3.6, "r²SCAN+rVV10": -2.8, "PBEsol": -6.3, "RPBE": -9.1}, "400 °C": {"r²SCAN": 6.2, "r²SCAN+rVV10": 6.6, "PBEsol": 4.7, "RPBE": 3.1}, "800 °C": {"r²SCAN": 10.8, "r²SCAN+rVV10": 11.0, "PBEsol": 9.8, "RPBE": 8.8}}, "under HF and H₂": {"100 °C": {"r²SCAN": -41.0, "r²SCAN+rVV10": -40.2, "PBEsol": -43.4, "RPBE": -44.9}, "400 °C": {"r²SCAN": -14.7, "r²SCAN+rVV10": -14.3, "PBEsol": -16.1, "RPBE": -16.9}, "800 °C": {"r²SCAN": -2.5, "r²SCAN+rVV10": -2.2, "PBEsol": -3.3, "RPBE": -3.8}}}}, "the lowest form, in r²SCAN": {"form": "The guest lies 1.57 Å from the nearest site, which is one of Os.", "guest's nearest atoms' distances, Å": {"Al": [1.94, 1.94], "Os": [2.13, 2.13]}, "guest's Bader charge, e": -0.94, "guest's Bader volume, Å³": 8.4, "quanta of the guest's vibrations, meV": [32, 34, 61], "relaxation volume, Å³": 14.7, "strain energy of the fixed cell, eV": 0.12, "atoms around the guest (x y z from it, Å)": "Al -1.14 0.00 -1.57; Al -1.14 0.00 1.57; Os 0.54 2.06 0.00; Os 0.54 -2.06 0.00; Al 2.04 0.00 -1.57; Al 2.04 0.00 1.57; Os -2.54 -1.55 0.00; Os -2.54 1.55 0.00; Os 0.47 -1.52 2.92; Os 0.47 1.52 -2.92; Os 0.47 -1.52 -2.92; Os 0.47 1.52 2.92"}, "the highest saddle for travel in all three dimensions, in r²SCAN": {"on a hop in which": "the guest moves 1.47 Å", "form": "The guest lies 1.45 Å from the nearest site, which is one of Os.", "guest's nearest atoms' distances, Å": {"Al": [1.87, 1.87], "Os": [2.01, 2.41, 2.41]}, "guest's Bader charge, e": -0.9, "guest's Bader volume, Å³": 8.1, "quanta of the guest's vibrations across the path, meV": [48, 66], "relaxation volume, Å³": 13.6, "strain energy of the fixed cell, eV": 0.1, "atoms around the guest (x y z from it, Å)": "Al -0.59 0.59 -1.67; Al -0.59 0.59 1.67; Os 1.42 -1.42 0.00; Os -2.18 -1.02 0.00; Os 1.02 2.18 0.00; Os -2.02 2.02 0.00; Al -0.54 -2.56 1.54; Al 2.56 0.54 -1.54; Al 2.56 0.54 1.54; Al -0.54 -2.56 -1.54; Os 1.04 -1.04 2.91; Os 1.04 -1.04 -2.91"}, "path": {"about": "These hops can be repeated without end, with any steps between forms that differ by under 0.35 Å, which are taken to have no barrier and aren't listed. Energies here are r²SCAN's with the quicker settings, which can be 0.1 eV or more off, over form A, which is the lowest. A form with no energy wasn't fully relaxed in DFT, and its shape may be a learned potential's.", "forms": {"A": {"energy, eV": 0.0, "form": "The guest lies 1.57 Å from the nearest site, which is one of Os.", "guest's nearest atoms' distances, Å": {"Al": [1.94, 1.94], "Os": [2.13, 2.13]}}}, "hops": [{"from": "A", "to": "A", "in which": "the guest moves 1.47 Å", "top, eV": 0.51}]}, "run_times": ["a perfect crystal, relaxed in r²SCAN in VASP, 4 runs (1 to 2 atoms): 27 to 137 s each on 32 vCPUs (AMD EPYC).", "a perfect crystal, relaxed in PBEsol in VASP, 3 runs (1 to 2 atoms): 27 to 79 s each on 32 vCPUs (AMD EPYC).", "a perfect crystal, relaxed in RPBE in VASP, 3 runs (1 to 2 atoms): 27 to 114 s each on 32 vCPUs (AMD EPYC, Intel Xeon).", "a perfect crystal, relaxed in r²SCAN+rVV10 in VASP, 3 runs (1 to 2 atoms): 52 to 134 s each on 32 vCPUs (AMD EPYC, Intel Xeon).", "a reference gas, relaxed in r²SCAN in VASP, with its vibrations, 3 runs (2 atoms): 197 to 355 s each on 16 vCPUs (AMD EPYC, Intel Xeon).", "a reference gas, relaxed in PBEsol in VASP, with its vibrations, 3 runs (2 atoms): 142 to 195 s each on 16 vCPUs (AMD EPYC, Intel Xeon).", "a reference gas, relaxed in RPBE in VASP, with its vibrations, 3 runs (2 atoms): 90 to 153 s each on 16 vCPUs (AMD EPYC).", "a reference gas, relaxed in r²SCAN+rVV10 in VASP, with its vibrations, 3 runs (2 atoms): 550 to 829 s each on 16 vCPUs (AMD EPYC).", "single points in r²SCAN and r²SCAN+rVV10 in VASP, with Bader charges by critic2, and r²SCAN's levels on the fine mesh, 3 runs (108 to 109 atoms): 2,619 to 3,428 s each on 32 vCPUs (AMD EPYC, Intel Xeon).", "a PBEsol single point in VASP, on the coarse mesh, 3 runs (108 to 109 atoms): 424 to 847 s each on 16 vCPUs (AMD EPYC, Intel Xeon).", "a RPBE single point in VASP, on the coarse mesh, 3 runs (108 to 109 atoms): 433 to 800 s each on 16 vCPUs (AMD EPYC, Intel Xeon).", "a search for forms and paths with the learned potential PET-MAD-S 1.6, which only proposes structures (109 atoms): 795 s on 8 vCPUs (AMD EPYC).", "a search for forms and paths with the learned potential PET-OMat-S 1.0, which only proposes structures (109 atoms): 429 s on 8 vCPUs (AMD EPYC).", "the choice of the next runs, with any further paths from the learned potential PET-MAD-S 1.6, 3 runs: 2 to 4 s each on 4 vCPUs (AMD EPYC, Intel Xeon).", "a r²SCAN single point in VASP, to screen a proposed structure, 6 runs (109 atoms): 423 to 772 s each on 16 vCPUs (AMD EPYC, Intel Xeon).", "a r²SCAN relaxation in VASP, with the guest's force constants, 2 runs (109 atoms): 1,660 to 3,337 s each on 32 vCPUs (AMD EPYC).", "a r²SCAN search for a saddle in VASP, with the guest's force constants and a descent to its ends (109 atoms): 6,175 s on 32 vCPUs (Intel Xeon).", "PBEsol single points in VASP, with and without spin, 2 runs (109 atoms): 1,277 to 1,337 s each on 16 vCPUs (AMD EPYC, Intel Xeon)."]}